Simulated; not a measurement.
{"series": "Adsorption of O2 on hydroxylated HfO₂", "what_changes": "its form and face", "about": "These values are gathered from the members' own records, and the series may have further members that aren't given here. A pair of members is compared in the methods that have both. The methods disagree on it if two put it in opposite orders, each by more than any stated margin, and it's otherwise too close to tell if one is within that margin. Signs are counted likewise. A percentage is null where the mean size is within the margin. Agreement between methods doesn't show that they're right.", "quantities": [{"quantity": "adsorption energy, in eV", "methods_and_checks": ["Plane-wave PAW DFT, with one adsorbate in a periodic slab's cell. A learned potential proposed the poses, r²SCAN+rVV10 relaxed the best, and the other functionals took its lowest structure, which they relaxed again on metals and left as it was elsewhere, so another form may be lower in them. Each value is for the lowest structure found in which the adsorbate stays whole, counted from the clean slab and the free adsorbate, and is negative for binding. A member that reacted in every start, or in effect in its lowest structure, is missing. Reactions weren't searched for and no barrier was calculated, so a member with no remark on a lower product may be only metastable too. Members can also differ in their cell, as each one's coverage shows, and unlike surfaces in their slab's thickness and in how fully they're ended."], "members": [{"member": "hydroxylated monoclinic HfO₂(-111), with 2.3 terminal OH and 2.3 bridging OH per nm²", "note": "0.8 per nm²; O bonded to the surface's Hf at 2.65 Å; its class is unchecked against measurements", "r²SCAN+rVV10": -0.3, "rev-vdW-DF2": -0.2, "RPBE-D3": -0.1, "HSE06-D3": -0.2, "ωB97M-V": -0.28}, {"member": "hydroxylated monoclinic HfO₂(001), with 7.6 bridging OH per nm²", "note": "0.9 per nm²; O partly bonded to the surface's Hf at 3.01 Å, hydrogen-bonded; its class is unchecked against measurements", "r²SCAN+rVV10": -0.22, "rev-vdW-DF2": -0.13, "RPBE-D3": -0.1, "HSE06-D3": -0.13, "ωB97M-V": -0.19}, {"member": "amorphous HfO₂ with 6.7 OH per nm²", "note": "0.8 per nm²; O partly bonded to the surface's Hf at 2.95 Å, reaching below the outermost atoms; its class is unchecked against measurements", "r²SCAN+rVV10": -0.28, "rev-vdW-DF2": -0.2, "RPBE-D3": -0.16, "HSE06-D3": -0.21, "ωB97M-V": -0.27}], "agreement": {"margin": 0.05, "all methods": {"on_each_member's_sign": {"agree": 3, "disagree": 0}, "on_each_pair's_order": {"agree": 1, "disagree": 0, "too_close_to_tell": 2}}, "rev-vdW-DF2 against r²SCAN+rVV10": {"on_each_member's_sign": {"agree": 3, "disagree": 0}, "on_each_pair's_order": {"agree": 2, "disagree": 0, "too_close_to_tell": 1}, "mean_difference": 0.09, "mean_absolute_difference_as_percent_of_the_mean_size": 33.8, "mean_absolute_difference_in_changes_between_members_as_percent_of_their_mean_size": 25.0}, "RPBE-D3 against r²SCAN+rVV10": {"on_each_member's_sign": {"agree": 3, "disagree": 0}, "on_each_pair's_order": {"agree": 1, "disagree": 0, "too_close_to_tell": 2}, "mean_difference": 0.147, "mean_absolute_difference_as_percent_of_the_mean_size": 55.0, "mean_absolute_difference_in_changes_between_members_as_percent_of_their_mean_size": 100.0}, "HSE06-D3 against r²SCAN+rVV10": {"on_each_member's_sign": {"agree": 3, "disagree": 0}, "on_each_pair's_order": {"agree": 2, "disagree": 0, "too_close_to_tell": 1}, "mean_difference": 0.0867, "mean_absolute_difference_as_percent_of_the_mean_size": 32.5, "mean_absolute_difference_in_changes_between_members_as_percent_of_their_mean_size": 37.5}, "ωB97M-V against r²SCAN+rVV10": {"on_each_member's_sign": {"agree": 3, "disagree": 0}, "on_each_pair's_order": {"agree": 2, "disagree": 0, "too_close_to_tell": 1}, "mean_difference": 0.02, "mean_absolute_difference_as_percent_of_the_mean_size": 7.5, "mean_absolute_difference_in_changes_between_members_as_percent_of_their_mean_size": 25.0}}}]}